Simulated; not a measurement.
{"material": "Pm-3m ScAl₃(110) on Fm-3m CaO(100)", "family": "metals on semiconductors and insulators", "design": {"substrate": "CaO", "film": "ScAl3", "fit": 1}, "method": "One abrupt interface between two stoichiometric slabs in vacuum, at 0 K, with the film strained to the substrate. Indices are on the axes of each space group's standard setting. Each crystal was relaxed beforehand in r²SCAN+rVV10 in VASP. The learned potential PET-MAD ranked its faces and endings, and with D3 chose the arrangement, and but for magnetic metals and some other magnets set the film's thinning and inner displacements and each slab's far face, which DFT holds as they are. r²SCAN+rVV10 in our DFT code (PAW, 480 eV, dipole correction) relaxed up to 6 Å on each side of the interface, and the same atoms of each slab alone, for up to three pairs of endings. The values are those of the pair with the highest work of separation less the cost of its two cuts, which is the potential's less what the bare slabs gain in DFT. Band edges are those of the unstrained bulk crystals in HSE06, plus any spin–orbit shift from r²SCAN in VASP, lined up by the atoms' potentials in each slab's middle, and followed to the interface along any field there.", "check_against_measurements": {"summary": "The barriers were compared with published measurements on 249 pairs, whatever face was measured and with a pair's two barriers related by its measured gap, and were 0.45 eV off for electrons and 0.53 for holes (root mean square), with the largest misses on wide gaps. Their differences between two substrates under one metal beat predicting none, though for electrons only narrowly without the gaps of over 5 eV, but those between two metals on one substrate didn't: they were 0.44 eV off against 0.38, though 70% of those measured at 0.2 eV or more had the right sign. The works were compared with those of 62 pairs, mostly from liquid drops on ceramics or glass and then raised by 28% (the median by which the solid metals' calculated surface energies exceed their liquids' measured surface tensions), and were 0.76 J/m² too high on average, most of all on nitrides, SiC and diamond, and their differences were worse than predicting none (1.04 against 0.54 J/m²). The dipole is unchecked. Where two metals' barriers were calculated to differ by 0.65 eV or more, the measured difference was typically a third of that, so a ranking of metals is the calculation's, and may not hold in real contacts. The 25 electron barriers that were calculated at 0.6 eV or less, with 1.5 eV or more for holes, were 0.5 eV too low on average. About a fifth of the library was added after this comparison: most of its magnets, ordered alloys and semimetals, every crystal of over 24 atoms, and those with Pr, Nd or a noble gas. Eleven electron barriers with those metals, seven of them Cr's, were then 0.77 eV off, or 0.43 without Cr on BN, which was 2.2 eV too low. Three more were stopped unfinished.", "properties": {"electron barrier": {"bar": "missed, with an error in a change of substrate of 0.63 eV, against a bar of 0.40 and 1.31 for predicting no change", "least_change_taken_as_resolved": "0.65 eV"}, "hole barrier": {"bar": "missed, with an error in a change of substrate of 0.80 eV, against a bar of 0.40 and 1.71 for predicting no change", "least_change_taken_as_resolved": "0.8 eV"}}, "failed": {"a barrier's change between two metals on one substrate": "an error of 0.44 eV, against a bar of 0.40 and 0.38 for predicting no change", "work of separation": "an error in a change of 1.04 J/m², against a bar of 0.45 and 0.54 for predicting no change"}}, "known_limit": "Against measurements of liquid metals on crystals with a gap, this method's works of separation did worse than predicting no change. They are those of ideal, clean faces, and can be many times the measured ones, above all on diamond, SiC and nitrides. Our DFT code often warns that a k-mesh, which is shifted off Γ, lacks the crystal's symmetry. For 107 bulk crystals with that warning, the HSE06 gaps were within 0.1 eV of VASP's. Its effect on the slabs is untested.", "warnings": ["Nothing tests how far the two crystals would react in time, or whether this interface could be grown. Other faces, endings or oxygen contents can give very different values."], "substrate": {"formula": "CaO", "space_group": "Fm-3m", "lattice_lengths_A": [4.793, 4.793, 4.793], "face": "(100)", "cells_in_the_ending": 1, "outer_planes_before_relaxing": "CaO, CaO at 2.4 Å", "on_the_relaxed_bare_face": "each element's outermost atom lies at a depth of 0.0 Å for Ca and 0.0 Å for O", "hse06_gap_eV": 5.31, "r2scan_rvv10_gap_without_spin_orbit_coupling_eV": 4.16, "spin_orbit_coupling_included": false, "bare_ionisation_energy_eV": 5.2, "bare_electron_affinity_eV": -0.12}, "film": {"formula": "ScAl3", "space_group": "Pm-3m", "lattice_lengths_A": [4.079, 4.079, 4.079], "face": "(110)", "cells_in_the_ending": 1, "outer_planes_before_relaxing": "ScAl, Al₂ at 1.4 Å, ScAl at 2.9 Å", "on_the_relaxed_bare_face": "each element's outermost atom lies at a depth of 0.0 Å for Sc and 0.0 Å for Al", "note": "The lattice lengths are the unstrained crystal's, and the bare levels the strained film's.", "bare_work_function_eV": 3.55}, "fit": "3 cells of ScAl₃(110) on 6 of CaO(100), with [1-11] along [011], in 68.9 Å² and 144 atoms; the film is strained by +1.8% and −4.1% in the plane and +0.8% along its normal", "values": {"electron_barrier_eV": 1.4, "hole_barrier_eV": 3.91, "work_of_separation_J_per_m2": 0.94, "shortest_distance_across_A": 2.08, "interface_dipole_eV": 2.27}, "standard_errors": {}, "definitions": {"electron_barrier_eV": "The substrate's conduction edge less the Fermi level.", "hole_barrier_eV": "The Fermi level less the substrate's valence edge.", "work_of_separation_J_per_m2": "The energy to part the interface into two relaxed slabs, with the film still strained.", "shortest_distance_across_A": "The shortest distance between an atom of the substrate and one of the film.", "interface_dipole_eV": "How far joining raises the film's levels against the substrate's, from where a common vacuum level puts them."}, "search": ["the learned potential PET-MAD, with D3's dispersion, relaxed 32 placings of 2 pairs of endings, and has a work of separation of 1.07 J/m² for this one", "CaO ends, before relaxing and in one cell of its face, in CaO, CaO at 2.4 Å", "ScAl₃ ends, before relaxing and in one cell of its face, in ScAl, Al₂ at 1.4 Å, ScAl at 2.9 Å"], "other_endings": ["in the same DFT with ScAl₃ ending in Al₂, ScAl at 1.4 Å, Al₂ at 2.9 Å, which ranks 0.19 J/m² behind: electron barrier 1.51 eV, hole barrier 3.80 eV, dipole +2.72 eV and work of separation 0.75 J/m², with a bare work function of 4.11 eV for ScAl₃ and Al–O nearest across (its joined cell's furthest atom, of O, moved 0.53 Å)"], "bonding": "shortest distance across 2.08 Å (Sc–O, the film's atom first); contacts within 1.17 times their covalent radii and 0.7 Å of both atoms' shortest: Sc–O 2.9 per nm² at 2.08 Å, Al–Ca 4.4 per nm² at 3.03–3.16 Å, Sc–Ca 2.9 per nm² at 3.40 Å", "structure": {"cell_A": [[6.778, 0.0, 0.0], [0.0, 10.168, 0.0], [0.0, 0.0, 43.2]], "symbols": "Ca O Ca O Ca O Ca O Ca O Ca O Ca O Ca O Ca O Ca O Ca O Ca O Ca O Ca O Ca O Ca O Ca O Ca O Ca O Ca O Ca O Ca O Ca O Ca O Ca O Ca O Ca O Ca O Ca O Ca O Ca O Ca O Ca O Ca O Ca O Ca O Ca O Ca O Ca O Ca O Ca O Ca O Ca O Ca O Ca O Ca O Ca O Ca O Al Al Sc Al Al Al Sc Al Al Al Sc Al Al Al Sc Al Al Al Sc Al Al Al Sc Al Al Al Sc Al Al Al Sc Al Al Al Sc Al Al Al Sc Al Al Al Sc Al Al Al Sc Al", "substrate_atoms": 96, "positions_from_the_learned_potential_A": [[1.7, 1.69, 6.72], [6.78, 10.16, 6.75], [0.0, 10.17, 9.09], [1.69, 1.69, 9.1], [1.69, 1.69, 11.48], [0.0, -0.0, 11.48], [0.0, -0.0, 13.88], [1.69, 1.69, 13.88], [1.69, 1.69, 16.27], [0.0, -0.0, 16.27], [0.0, -0.0, 18.67], [1.69, 1.69, 18.67], [1.7, 1.69, 21.01], [0.04, 0.04, 21.08], [6.72, 0.02, 23.47], [1.82, 1.67, 23.97], [1.7, 5.08, 6.72], [6.78, 3.39, 6.75], [0.0, 3.39, 9.09], [1.69, 5.08, 9.1], [1.69, 5.08, 11.48], [0.0, 3.39, 11.48], [0.0, 3.39, 13.88], [1.69, 5.08, 13.88], [1.69, 5.08, 16.27], [0.0, 3.39, 16.27], [0.0, 3.39, 18.67], [1.69, 5.08, 18.67], [1.69, 5.08, 21.05], [0.0, 3.39, 21.1], [0.0, 3.39, 23.57], [1.68, 5.04, 23.28], [1.7, 8.47, 6.72], [6.78, 6.78, 6.75], [0.0, 6.78, 9.09], [1.69, 8.47, 9.1], [1.69, 8.47, 11.48], [0.0, 6.78, 11.48], [0.0, 6.78, 13.88], [1.69, 8.47, 13.88], [1.69, 8.47, 16.27], [0.0, 6.78, 16.27], [0.0, 6.78, 18.67], [1.69, 8.47, 18.67], [1.69, 8.48, 21.06], [6.74, 6.74, 21.08], [0.07, 6.76, 23.48], [1.64, 8.52, 23.35], [5.08, 1.69, 6.72], [3.39, 10.16, 6.75], [3.39, 10.17, 9.09], [5.08, 1.69, 9.1], [5.08, 1.69, 11.48], [3.39, 10.17, 11.48], [3.39, -0.0, 13.88], [5.08, 1.69, 13.88], [5.08, 1.69, 16.27], [3.39, 10.17, 16.27], [3.39, -0.0, 18.67], [5.08, 1.69, 18.67], [5.09, 1.7, 21.05], [3.36, 0.02, 21.09], [3.47, 10.1, 23.49], [5.11, 1.75, 23.28], [5.08, 5.08, 6.72], [3.39, 3.39, 6.75], [3.39, 3.39, 9.09], [5.08, 5.08, 9.1], [5.08, 5.08, 11.48], [3.39, 3.39, 11.48], [3.39, 3.39, 13.88], [5.08, 5.08, 13.88], [5.08, 5.08, 16.27], [3.39, 3.39, 16.27], [3.39, 3.39, 18.67], [5.08, 5.08, 18.67], [5.08, 5.09, 21.01], [3.39, 3.39, 21.1], [3.39, 3.39, 23.46], [4.96, 5.12, 23.97], [5.08, 8.47, 6.72], [3.39, 6.78, 6.75], [3.39, 6.78, 9.09], [5.08, 8.47, 9.1], [5.08, 8.47, 11.48], [3.39, 6.78, 11.48], [3.39, 6.78, 13.88], [5.08, 8.47, 13.88], [5.08, 8.47, 16.27], [3.39, 6.78, 16.27], [3.39, 6.78, 18.67], [5.08, 8.47, 18.67], [5.1, 8.46, 21.06], [3.42, 6.76, 21.09], [3.31, 6.84, 23.49], [5.16, 8.43, 23.35], [2.22, 9.35, 36.48], [4.57, 7.6, 36.47], [2.26, 6.78, 35.01], [0.0, 8.47, 35.25], [4.54, 7.63, 33.63], [2.24, 9.33, 33.63], [0.0, 8.48, 32.16], [2.26, 6.78, 32.15], [2.25, 9.34, 30.7], [4.53, 7.62, 30.7], [2.26, 6.79, 29.33], [0.0, 8.48, 29.25], [4.51, 7.62, 27.76], [2.27, 9.34, 27.77], [6.78, 8.48, 26.39], [2.25, 6.73, 26.48], [4.48, 2.57, 36.48], [0.05, 0.82, 36.47], [4.52, 0.0, 35.01], [2.26, 1.7, 35.25], [0.02, 0.85, 33.63], [4.5, 2.55, 33.63], [2.26, 1.7, 32.16], [4.52, 0.0, 32.15], [4.5, 2.55, 30.68], [0.01, 0.85, 30.7], [4.52, 0.0, 29.33], [2.26, 1.71, 29.19], [6.76, 0.85, 27.77], [4.46, 2.56, 27.68], [2.09, 1.63, 26.01], [4.53, 0.06, 26.48], [6.74, 5.96, 36.48], [2.31, 4.21, 36.47], [0.0, 3.39, 35.01], [4.52, 5.09, 35.25], [2.28, 4.24, 33.63], [6.76, 5.94, 33.63], [4.52, 5.09, 32.16], [0.0, 3.39, 32.15], [6.77, 5.94, 30.69], [2.28, 4.24, 30.68], [6.78, 3.39, 29.35], [4.52, 5.08, 29.19], [2.31, 4.23, 27.67], [0.02, 5.94, 27.78], [4.69, 5.16, 26.01], [0.0, 3.39, 26.61]], "relaxed_positions_A": [[1.7, 1.69, 6.72], [6.78, 10.16, 6.75], [0.0, 10.17, 9.09], [1.69, 1.69, 9.1], [1.69, 1.69, 11.48], [0.0, 0.0, 11.48], [0.0, 0.0, 13.88], [1.69, 1.69, 13.88], [1.69, 1.69, 16.27], [0.0, 0.0, 16.27], [0.0, 0.0, 18.67], [1.69, 1.69, 18.67], [1.7, 1.69, 21.02], [0.04, 0.04, 21.07], [6.72, 0.02, 23.48], [1.82, 1.67, 23.97], [1.7, 5.08, 6.72], [6.78, 3.39, 6.75], [0.0, 3.39, 9.09], [1.69, 5.08, 9.1], [1.69, 5.08, 11.48], [0.0, 3.39, 11.48], [0.0, 3.39, 13.88], [1.69, 5.08, 13.88], [1.69, 5.08, 16.27], [0.0, 3.39, 16.27], [0.0, 3.39, 18.67], [1.69, 5.08, 18.67], [1.69, 5.08, 21.05], [0.0, 3.39, 21.08], [0.0, 3.39, 23.56], [1.67, 5.04, 23.26], [1.7, 8.47, 6.72], [6.78, 6.78, 6.75], [0.0, 6.78, 9.09], [1.69, 8.47, 9.1], [1.69, 8.47, 11.48], [0.0, 6.78, 11.48], [0.0, 6.78, 13.88], [1.69, 8.47, 13.88], [1.69, 8.47, 16.27], [0.0, 6.78, 16.27], [0.0, 6.78, 18.67], [1.69, 8.47, 18.67], [1.68, 8.48, 21.06], [6.74, 6.74, 21.07], [0.06, 6.76, 23.48], [1.63, 8.52, 23.34], [5.08, 1.69, 6.72], [3.39, 10.16, 6.75], [3.39, 10.17, 9.09], [5.08, 1.69, 9.1], [5.08, 1.69, 11.48], [3.39, 10.17, 11.48], [3.39, 0.0, 13.88], [5.08, 1.69, 13.88], [5.08, 1.69, 16.27], [3.39, 10.17, 16.27], [3.39, 0.0, 18.67], [5.08, 1.69, 18.67], [5.09, 1.7, 21.05], [3.36, 0.01, 21.07], [3.47, 10.1, 23.49], [5.11, 1.74, 23.26], [5.08, 5.08, 6.72], [3.39, 3.39, 6.75], [3.39, 3.39, 9.09], [5.08, 5.08, 9.1], [5.08, 5.08, 11.48], [3.39, 3.39, 11.48], [3.39, 3.39, 13.88], [5.08, 5.08, 13.88], [5.08, 5.08, 16.27], [3.39, 3.39, 16.27], [3.39, 3.39, 18.67], [5.08, 5.08, 18.67], [5.08, 5.09, 21.02], [3.39, 3.39, 21.09], [3.39, 3.39, 23.47], [4.96, 5.11, 23.97], [5.08, 8.47, 6.72], [3.39, 6.78, 6.75], [3.39, 6.78, 9.09], [5.08, 8.47, 9.1], [5.08, 8.47, 11.48], [3.39, 6.78, 11.48], [3.39, 6.78, 13.88], [5.08, 8.47, 13.88], [5.08, 8.47, 16.27], [3.39, 6.78, 16.27], [3.39, 6.78, 18.67], [5.08, 8.47, 18.67], [5.09, 8.46, 21.06], [3.42, 6.76, 21.07], [3.31, 6.85, 23.49], [5.15, 8.43, 23.34], [2.22, 9.35, 36.5], [4.57, 7.6, 36.5], [2.26, 6.78, 35.03], [-0.0, 8.47, 35.27], [4.54, 7.63, 33.65], [2.24, 9.33, 33.65], [0.0, 8.48, 32.19], [2.26, 6.78, 32.18], [2.25, 9.33, 30.7], [4.54, 7.62, 30.7], [2.26, 6.78, 29.34], [0.0, 8.48, 29.28], [4.5, 7.62, 27.78], [2.28, 9.33, 27.78], [6.78, 8.48, 26.42], [2.25, 6.73, 26.47], [4.48, 2.57, 36.5], [0.05, 0.82, 36.5], [4.52, 0.0, 35.03], [2.26, 1.7, 35.27], [0.02, 0.85, 33.65], [4.5, 2.55, 33.65], [2.26, 1.7, 32.19], [4.52, 0.0, 32.18], [4.49, 2.55, 30.68], [0.01, 0.85, 30.7], [4.52, 0.0, 29.34], [2.26, 1.7, 29.22], [6.77, 0.85, 27.8], [4.47, 2.54, 27.71], [2.1, 1.64, 26.03], [4.53, 0.05, 26.47], [6.74, 5.96, 36.5], [2.31, 4.21, 36.5], [0.0, 3.39, 35.03], [4.52, 5.09, 35.27], [2.28, 4.24, 33.65], [6.76, 5.94, 33.65], [4.52, 5.09, 32.19], [0.0, 3.39, 32.18], [6.77, 5.93, 30.7], [2.29, 4.23, 30.68], [6.78, 3.39, 29.36], [4.52, 5.08, 29.22], [2.31, 4.24, 27.71], [0.01, 5.93, 27.8], [4.68, 5.14, 26.03], [0.0, 3.39, 26.59]], "largest_force_eV_per_A": 0.057}, "run_times": ["structure search with the learned potential PET-MAD and D3 (144 atoms): 242 s on 16 vCPUs (AMD EPYC).", "r²SCAN+rVV10 potentials and edges of a bulk crystal in our DFT code (2 atoms): 4 s on 16 vCPUs (AMD EPYC).", "HSE06 band edges of a bulk crystal in our DFT code (2 atoms): 9 s on 16 vCPUs (AMD EPYC).", "r²SCAN+rVV10 relaxation of a slab in our DFT code (144 atoms): 795 s on 16 vCPUs (AMD EPYC).", "r²SCAN+rVV10 single point of a slab in our DFT code, 5 runs (48 to 144 atoms): 38 to 551 s each on 16 vCPUs (AMD EPYC, Intel Xeon).", "r²SCAN+rVV10 relaxation of a slab in our DFT code, 4 runs (48 to 144 atoms): 19 to 366 s each on 16 vCPUs (AMD EPYC)."]}